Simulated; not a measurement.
{"formula": "Fr2PbCl6", "space_group": "Fm-3m", "property": "band gap", "method": {"name": "HSE06, without phonons or spin–orbit coupling, but for the values that name the coupling", "program": "dft", "known_error": "In our tests on 150 semiconductors to which it gave 1 to 4 eV, HSE06 missed the measured gap by 0.3 eV on average, and was up to about 1 eV too narrow in ionic ones."}, "notes": ["The change that spin–orbit coupling makes to the gap is from HSE06 made self-consistent with it.", "The remaining notes are on the crystal's structure and ground state.", "Nearly all the compounds of Fr from which the hull is built are copies of like elements' compounds, so a missing competing phase is likelier than usual."], "values": {"band_gap_eV": 2.52, "gap_type": "direct", "valence_top_at": "Γ", "conduction_bottom_at": "Γ", "least_direct_gap_eV": 2.52, "band_gap_with_spin_orbit_eV": 2.52, "least_direct_gap_with_spin_orbit_eV": 2.52}, "structure": {"cell": {"a": 10.496}, "sites": [["Fr", "8c", 0.25, 0.25, 0.25], ["Pb", "4a", 0, 0, 0], ["Cl", "24e", 0.2426, 0, 0]], "relaxed_in": "r²SCAN+rVV10", "starting_structure": "a guess, made by putting other elements into another crystal's structure, with its cell estimated from like compounds, by learned potentials and a fit to DFT's volumes"}, "ground_state": {"method": "r²SCAN+rVV10", "program": "dft", "energy_above_hull_meV_per_atom": 0, "band_gap_eV": 1.67, "band_gap_with_spin_orbit_eV": 1.67, "magnetic_order": "none"}, "run_times": {"this_property": ["HSE06 single point with band energies (9 atoms, 3×3×3 k-mesh, bands at 3 k-points): 15 s on 16 vCPUs (Intel Xeon).", "HSE06 single point (9 atoms, 16 k-points): 8 s on 16 vCPUs (Intel Xeon).", "HSE06+SOC single point (9 atoms, 16 k-points): 98 s on 32 vCPUs (Intel Xeon).", "Together these used 58 vCPU-minutes."]}}